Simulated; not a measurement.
{"series": "Local modes of Si_Hf(-1) across hosts", "what_changes": "the host", "about": "These values are gathered from the members' own records, and the series may have further members that aren't given here. A pair of members is compared in the methods that have both. The methods disagree on it if two put it in opposite orders, each by more than any stated margin, and it's otherwise too close to tell if one is within that margin. Signs are counted likewise. A percentage is null where the mean size is within the margin. Agreement between methods doesn't show that they're right.", "quantities": [{"quantity": "the harmonic wavenumber of the highest local vibrational mode of the defect's light atoms and their neighbours, in cm⁻¹", "methods_and_checks": ["Plane-wave PAW DFT in VASP, by finite displacements, in cells of 64 to 224 sites. Each method relaxes the defect itself, on one fixed lattice. A mode counts as local only outside the host's phonon bands, so a defect with none may still vibrate faster than one whose mode lies in a gap between them. Another method's value is for the mode that is highest in r²SCAN, though it may not be that method's own highest. It's r²SCAN's value times their ratio, which may be from a smaller cell or fewer k-points. A small v is a vacancy. For modes of heavier atoms, r²SCAN passed a check against 45 measured lines in semiconductors, with none in an oxide. It found no mode for one. Its harmonic values of the rest were 2.0% off on average and 9% at worst, and its changes between defects in one host were 8% off, with the right sign in 269 of the 270 that were over 3%. HSE06 was about 2% off, and PBEsol and RPBE 3 to 4% too low."], "members": [{"member": "Hf₀.₅Zr₀.₅O₂ in hafnia's polar orthorhombic form, with Hf and Zr in alternate (001) planes", "note": "In r²SCAN it lies 6% above the host's phonon bands. The light atom with the largest share is Si (20%), which is nearest to O at 1.67 Å and O at 1.69 Å.", "r²SCAN": 834.0, "HSE06": 845.0, "PBEsol": 777.0, "RPBE": 784.0}, {"member": "hafnon, HfSiO₄", "note": "In r²SCAN no such mode was found."}, {"member": "monoclinic HfO₂", "note": "In r²SCAN it lies 6% above the host's phonon bands. The light atom with the largest share is Si (15%), which is nearest to O at 1.67 Å and O at 1.67 Å.", "r²SCAN": 872.0, "HSE06": 876.0, "PBEsol": 824.0, "RPBE": 836.0}, {"member": "polar orthorhombic HfO₂", "note": "In r²SCAN it lies 5% above the host's phonon bands, but so near them that the longest longitudinal optical waves, which the cell lacks, may reach it. The light atom with the largest share is Si (19%), which is nearest to O at 1.68 Å and O at 1.69 Å.", "r²SCAN": 828.0, "HSE06": 838.0, "PBEsol": 773.0, "RPBE": 781.0}], "agreement": {"margin": 10.0, "all methods": {"on_each_member's_sign": {"agree": 3, "disagree": 0}, "on_each_pair's_order": {"agree": 2, "disagree": 0, "too_close_to_tell": 1}}, "HSE06 against r²SCAN": {"on_each_member's_sign": {"agree": 3, "disagree": 0}, "on_each_pair's_order": {"agree": 2, "disagree": 0, "too_close_to_tell": 1}, "mean_difference": 8.33, "mean_absolute_difference_as_percent_of_the_mean_size": 1.0, "mean_absolute_difference_in_changes_between_members_as_percent_of_their_mean_size": 15.9}, "PBEsol against r²SCAN": {"on_each_member's_sign": {"agree": 3, "disagree": 0}, "on_each_pair's_order": {"agree": 2, "disagree": 0, "too_close_to_tell": 1}, "mean_difference": -53.3, "mean_absolute_difference_as_percent_of_the_mean_size": 6.3, "mean_absolute_difference_in_changes_between_members_as_percent_of_their_mean_size": 20.5}, "RPBE against r²SCAN": {"on_each_member's_sign": {"agree": 3, "disagree": 0}, "on_each_pair's_order": {"agree": 2, "disagree": 0, "too_close_to_tell": 1}, "mean_difference": -44.3, "mean_absolute_difference_as_percent_of_the_mean_size": 5.2, "mean_absolute_difference_in_changes_between_members_as_percent_of_their_mean_size": 31.8}}}]}